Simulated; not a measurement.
{"reaction": "PtH(MeCp)(CH3)2 + SiH4 → PtH2(MeCp)(CH3) + SiH3CH3", "what": "Exchange of ligands in the gas: CH3 on Pt changes places with H on the Si of SiH4.", "abbreviations": {"MeCp": "methylcyclopentadienyl, C6H7"}, "about": "One reaction of two uncharged molecules in the gas. The first is a precursor for atomic layer or chemical vapour deposition, a fragment of one or the product of its earlier exchanges, and the other a co-reactant, etchant, by-product or radical that it may meet. Such reactions run where doses overlap, and are only analogues of those on a surface. The reaction was listed by rule, so the same pair may react faster in another way, and its molecules may never have been made. Each is taken as a monomer, though some, such as BH3 and many of Al's, dimerise. Formulas show which atoms are joined, and no multiple bonds.", "method": {"program": "PySCF 2.15.1, in Gaussian basis sets with density fitting. Elements beyond Kr have scalar-relativistic core potentials, and lighter ones no relativity.", "search": "The learned potential OrbMol-v2 searched each molecule's shapes, conformers and spins. It sought the path from random guesses with the bonds half made, and by drawing the free molecules together, and followed each saddle down on both sides. Isomers of one complex are taken to interconvert freely.", "structures": "The lowest few forms of each molecule and the lowest path's saddles were relaxed in ωB97X-D3(BJ), in def2-TZVP with def2-SVP on C and H. So were that path's intermediates, and the reactants' complex and the deepest one where the potential binds them by over 34 kJ/mol, in one whole spin. That functional also gave the harmonic vibrations (by finite differences), the dipoles, the Mayer bond orders and the Hirshfeld charges, whose free atoms are spherical, spin-restricted Hartree–Fock ones.", "energies": "Single points on those structures in def2-TZVPD, with no counterpoise correction. ωB97M-V is the main method, and each molecule has the spin that is lowest in it. Open shells are unrestricted, and so is a singlet saddle, pair's complex or molecule with a partly filled d shell, where ωB97X-D3(BJ) finds that lower. Those states were tested for stability only in that functional, from which the others start. The d⁰ molecules of Cr, Ru and Os were tested too, unless a doubt says otherwise, but are taken as open shells only where all four functionals prefer that by 8 kJ/mol or more, since exact exchange favours it. Other singlet molecules are restricted and untested. r²SCAN has no exact exchange, and usually puts barriers too low. Spin–orbit coupling is left out, but for the levels of free O, OH and halogen atoms, which are from separate first-order PBE0 runs in our DFT code.", "thermal_terms": "Ideal gases at 1 bar, of rigid rotors with unscaled harmonic vibrations, each in one conformer. The entropy of modes under about 100 cm⁻¹ is damped by Grimme's formula. All the methods share these terms."}, "known_errors": ["Against measurements on small molecules, ωB97M-V missed three of our five marks. Its reaction enthalpies are off by 7 kJ/mol on average (8%) in 27 cases with no transition metal, which passed, and by 20 (24%) in 14 with one, which missed. Its 16 rates of abstraction are off threefold on average, which passed. Its 12 other rates are off twentyfold, and their changes between like cases by 106%, which missed. The worst are its only two of transition metals: Ti(NMe2)4 with NH3 is ten million times too slow, for no known reason, and Fe(CO)4 with H2, which changes spin, 20,000 times too fast. Its 20 activation energies are off by 7 kJ/mol (42%), which missed. In that order CCSD(T), which lacks that Ti case, is off by 6%, 16%, elevenfold, eightfold and 21%. Four more cases have no calculated rate. Nearly all the rates are of silanes and germanes, and none is of Mo, W, Ru, Rh or Ir, nor of an exchange between centres, a silylation, an addition to an oxo or a transfer of O.", "In 47 random cases with a rate, most of them small, a separate search from other random starts gave one over ten times higher in 1 (2%), by 300,000 times, and over ten times lower in 2.", "DFT refines only the potential's lowest saddle for a stage, unless that fails. "], "molecules": {"PtH(MeCp)(CH3)2": {"spin": "singlet", "reacting_bonds": ["Pt–C 2.06 Å, order 0.92"], "charges_e": ["Pt +0.41"], "dipole_D": 1.85, "symmetry_number": 1}, "SiH4": {"spin": "singlet", "reacting_bonds": ["Si–H 1.48 Å, order 0.96"], "charges_e": ["Si +0.29"], "dipole_D": 0.0, "symmetry_number": 12}, "PtH2(MeCp)(CH3)": {"spin": "singlet", "reacting_bonds": ["Pt–H 1.55 Å, order 0.87"], "charges_e": ["Pt +0.34"], "dipole_D": 2.11, "symmetry_number": 1}, "SiH3CH3": {"spin": "singlet", "reacting_bonds": ["Si–C 1.87 Å, order 1.10"], "charges_e": ["Si +0.31"], "dipole_D": 0.83, "symmetry_number": 3}}, "reaction_enthalpy_at_298_K_kJ_mol": {"ωB97M-V": -63.4, "PW6B95-D3(BJ)": -60.0, "PBE0-D3(BJ)": -62.9, "r²SCAN-D4": -61.4, "range": "3.4 kJ/mol, 5% of their mean size", "signs": "agree"}, "of_which_zero_point_kJ_mol": 3.0, "reaction_entropy_at_298_K_J_mol_K": 8.5, "ωB97M-V_reaction_free_energy_at_1_bar_kJ_mol": {"100 °C": -66.9, "200 °C": -68.2, "300 °C": -69.5, "400 °C": -70.9}, "paths": [{"whole_spin": "singlet", "tries": 288, "path": "The lowest found, which DFT didn't confirm whole, so it has no rate. A lower one may exist.", "stages": [{"no_saddle_in_DFT": "The potential has one between the reactants' complex and the products' complex. DFT converged one from it, but its descents didn't reach those minima.", "electronic_energy_of_the_potentials_saddle_over_the_free_reactants_kJ_mol": {"ωB97M-V": 160.9, "PW6B95-D3(BJ)": 160.9, "PBE0-D3(BJ)": 145.4, "r²SCAN-D4": 143.1, "range": "17.8 kJ/mol, 12% of their mean size", "signs": "agree"}}]}], "doubts": ["Some of these results are doubtful; see the notes after them."], "notes_on_the_results": {"doubts": ["On the potential the singlet saddle's descent towards the products stops in a strained form, about 205 kJ/mol over them. The way between the two wasn't sought, so the barrier may be higher."]}, "run_times": ["search over shapes, conformers and spins, with the learned potential OrbMol-v2, 4 runs (5 to 23 atoms): 13 to 124 s each on 4 vCPUs (Intel Xeon).", "ωB97X-D3(BJ) relaxations and vibrations, and single points in four functionals, in PySCF, 2 runs (20 to 23 atoms): 1,893 to 2,024 s each on 8 vCPUs (AMD EPYC, Intel Xeon).", "ωB97X-D3(BJ) relaxations and vibrations, and single points in four functionals, in PySCF, 2 runs (5 to 8 atoms): 24 to 72 s each on 4 vCPUs (AMD EPYC).", "search for a reaction's path, with the learned potential OrbMol-v2, 2 runs (28 atoms): 1,933 to 3,024 s each on 16 vCPUs (AMD EPYC).", "ωB97X-D3(BJ) saddle search and vibrations, and single points in four functionals, in PySCF (28 atoms): 7,171 s on 8 vCPUs (AMD EPYC)."]}